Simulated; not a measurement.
{"material": "P4/mmm TaRu(101) on Fddd Sc₂Se₃(001)", "family": "metals on semiconductors and insulators", "design": {"substrate": "Sc2Se3", "film": "TaRu", "fit": 1}, "method": "One abrupt interface between two stoichiometric slabs in vacuum, at 0 K, with the film strained to the substrate. Indices are on the axes of each space group's standard setting. Each crystal was relaxed beforehand in r²SCAN+rVV10 in VASP. The learned potential PET-MAD ranked its faces and endings, and with D3 chose the arrangement, and but for magnetic metals and some other magnets set the film's thinning and inner displacements and each slab's far face, which DFT holds as they are. r²SCAN+rVV10 in our DFT code (PAW, 480 eV, dipole correction) relaxed up to 6 Å on each side of the interface, and the same atoms of each slab alone, for up to three pairs of endings. The values are those of the pair with the highest work of separation less the cost of its two cuts, which is the potential's less what the bare slabs gain in DFT. Band edges are those of the unstrained bulk crystals in HSE06, plus any spin–orbit shift from r²SCAN in VASP, lined up by the atoms' potentials in each slab's middle, and followed to the interface along any field there.", "check_against_measurements": {"summary": "The barriers were compared with published measurements on 249 pairs, whatever face was measured and with a pair's two barriers related by its measured gap, and were 0.45 eV off for electrons and 0.53 for holes (root mean square), with the largest misses on wide gaps. Their differences between two substrates under one metal beat predicting none, though for electrons only narrowly without the gaps of over 5 eV, but those between two metals on one substrate didn't: they were 0.44 eV off against 0.38, though 70% of those measured at 0.2 eV or more had the right sign. The works were compared with those of 62 pairs, mostly from liquid drops on ceramics or glass and then raised by 28% (the median by which the solid metals' calculated surface energies exceed their liquids' measured surface tensions), and were 0.76 J/m² too high on average, most of all on nitrides, SiC and diamond, and their differences were worse than predicting none (1.04 against 0.54 J/m²). The dipole is unchecked. Where two metals' barriers were calculated to differ by 0.65 eV or more, the measured difference was typically a third of that, so a ranking of metals is the calculation's, and may not hold in real contacts. The 25 electron barriers that were calculated at 0.6 eV or less, with 1.5 eV or more for holes, were 0.5 eV too low on average. About a fifth of the library was added after this comparison: most of its magnets, ordered alloys and semimetals, every crystal of over 24 atoms, and those with Pr, Nd or a noble gas. Eleven electron barriers with those metals, seven of them Cr's, were then 0.77 eV off, or 0.43 without Cr on BN, which was 2.2 eV too low. Three more were stopped unfinished.", "properties": {"electron barrier": {"bar": "missed, with an error in a change of substrate of 0.63 eV, against a bar of 0.40 and 1.31 for predicting no change", "least_change_taken_as_resolved": "0.65 eV"}, "hole barrier": {"bar": "missed, with an error in a change of substrate of 0.80 eV, against a bar of 0.40 and 1.71 for predicting no change", "least_change_taken_as_resolved": "0.8 eV"}}, "failed": {"a barrier's change between two metals on one substrate": "an error of 0.44 eV, against a bar of 0.40 and 0.38 for predicting no change", "work of separation": "an error in a change of 1.04 J/m², against a bar of 0.45 and 0.54 for predicting no change"}}, "known_limit": "Against measurements of liquid metals on crystals with a gap, this method's works of separation did worse than predicting no change. They are those of ideal, clean faces, and can be many times the measured ones, above all on diamond, SiC and nitrides. Our DFT code often warns that a k-mesh, which is shifted off Γ, lacks the crystal's symmetry. For 107 bulk crystals with that warning, the HSE06 gaps were within 0.1 eV of VASP's. Its effect on the slabs is untested.", "warnings": ["Nothing tests how far the two crystals would react in time, or whether this interface could be grown. Other faces, endings or oxygen contents can give very different values."], "caution": "Some of these results are doubtful; see the notes after them.", "substrate": {"formula": "Sc2Se3", "space_group": "Fddd", "lattice_lengths_A": [7.689, 10.84, 23.003], "face": "(001)", "cells_in_the_ending": 1, "outer_planes_before_relaxing": "ScSe₂, Sc₂Se₂ at 1.9 Å", "on_the_relaxed_bare_face": "each element's outermost atom lies at a depth of 0.0 Å for Se and 0.3 Å for Sc", "hse06_gap_eV": 1.25, "r2scan_rvv10_gap_without_spin_orbit_coupling_eV": 0.9, "spin_orbit_coupling_included": true, "bare_ionisation_energy_eV": 5.46, "bare_electron_affinity_eV": 4.21}, "film": {"formula": "TaRu", "space_group": "P4/mmm", "lattice_lengths_A": [3.042, 3.042, 3.378], "face": "(101)", "cells_in_the_ending": 1, "outer_planes_before_relaxing": "TaRu, TaRu at 2.3 Å", "on_the_relaxed_bare_face": "each element's outermost atom lies at a depth of 0.0 Å for Ta and 0.3 Å for Ru", "note": "The lattice lengths are the unstrained crystal's, and the bare levels the strained film's.", "bare_work_function_eV": 4.62}, "fit": "6 cells of TaRu(101) on 2 of Sc₂Se₃(001), with [1-2-1] along [100], in 83.3 Å² and 152 atoms; the film is strained by +3.1% and −2.5% in the plane and −0.4% along its normal", "values": {"electron_barrier_eV": 0.24, "hole_barrier_eV": 1.01, "work_of_separation_J_per_m2": 1.72, "shortest_distance_across_A": 2.61, "interface_dipole_eV": 0.17}, "standard_errors": {"electron_barrier_eV": 0.2, "hole_barrier_eV": 0.2, "interface_dipole_eV": 0.2}, "definitions": {"electron_barrier_eV": "The substrate's conduction edge less the Fermi level.", "hole_barrier_eV": "The Fermi level less the substrate's valence edge.", "work_of_separation_J_per_m2": "The energy to part the interface into two relaxed slabs, with the film still strained.", "shortest_distance_across_A": "The shortest distance between an atom of the substrate and one of the film.", "interface_dipole_eV": "How far joining raises the film's levels against the substrate's, from where a common vacuum level puts them.", "standard_errors": "Rough allowances for tied endings, a field in a slab, charge in r²SCAN's bands or a semimetal's gap on the k-mesh. They aren't statistical, and leave out the method's own error."}, "search": ["the learned potential PET-MAD, with D3's dispersion, relaxed 32 placings, and has a work of separation of 1.89 J/m² for this one", "Sc₂Se₃ ends, before relaxing and in one cell of its face, in ScSe₂, Sc₂Se₂ at 1.9 Å", "TaRu ends, before relaxing and in one cell of its face, in TaRu, TaRu at 2.3 Å"], "other_endings": [], "bonding": "shortest distance across 2.61 Å (Ru–Se, the film's atom first); contacts within 1.17 times their covalent radii and 0.7 Å of both atoms' shortest: Ru–Se 4.8 per nm² at 2.61–2.63 Å, Ta–Se 9.6 per nm² at 2.66–2.74 Å, Ta–Sc 2.4 per nm² at 2.81 Å, Ru–Sc 4.8 per nm² at 2.90–3.02 Å", "structure": {"cell_A": [[-4.448, 6.271, 0.0], [-8.842, -6.271, 0.0], [0.0, 0.0, 48.0]], "symbols": "Sc Se Se Sc Se Se Sc Se Se Sc Sc Se Se Sc Se Se Sc Se Se Sc Sc Se Se Sc Se Se Sc Se Se Sc Sc Se Se Sc Se Se Sc Se Se Sc Sc Se Se Sc Se Se Sc Se Se Sc Sc Se Se Sc Se Se Sc Se Se Sc Sc Se Se Sc Se Se Sc Se Se Sc Sc Se Se Sc Se Se Sc Se Se Sc Ta Ru Ta Ru Ta Ru Ta Ru Ta Ru Ta Ru Ta Ru Ta Ru Ta Ru Ta Ru Ta Ru Ta Ru Ta Ru Ta Ru Ta Ru Ta Ru Ta Ru Ta Ru Ta Ru Ta Ru Ta Ru Ta Ru Ta Ru Ta Ru Ta Ru Ta Ru Ta Ru Ta Ru Ta Ru Ta Ru Ta Ru Ta Ru Ta Ru Ta Ru Ta Ru Ta Ru", "substrate_atoms": 80, "positions_from_the_learned_potential_A": [[-11.07, -3.13, 7.15], [-8.99, -1.66, 6.77], [-4.3, 1.65, 6.78], [-7.75, -3.13, 8.63], [-1.09, 1.52, 8.78], [-12.2, -1.52, 8.78], [-9.97, 0.01, 8.64], [-4.42, 1.61, 10.59], [-8.87, -1.61, 10.59], [-2.23, 3.14, 10.68], [-5.55, 3.14, 12.54], [-3.33, 4.67, 12.56], [-9.96, -4.67, 12.56], [-0.0, 0.0, 14.42], [-8.84, -1.58, 14.45], [-4.45, 1.58, 14.45], [-2.22, 3.14, 14.48], [-9.92, -4.72, 16.34], [-3.37, 4.72, 16.34], [-5.55, 3.14, 16.36], [-6.64, -0.0, 18.29], [-4.47, 1.58, 18.31], [-8.82, -1.58, 18.31], [-3.32, 0.0, 20.17], [-3.35, 4.72, 20.2], [-1.1, 1.55, 20.2], [-5.55, 3.14, 20.23], [-8.86, -1.53, 22.09], [-4.43, 1.53, 22.09], [-6.64, -0.0, 22.11], [-3.33, -0.02, 24.0], [-1.11, 1.54, 24.03], [-12.17, -1.54, 24.04], [-11.06, -3.13, 25.77], [-4.34, 1.48, 26.02], [-8.95, -1.48, 26.03], [-8.84, -6.27, 25.9], [-3.41, 4.55, 27.85], [-9.87, -4.55, 27.84], [-2.98, -0.18, 27.73], [-4.42, -3.13, 7.15], [-2.35, -1.66, 6.77], [-10.95, 1.65, 6.78], [-5.55, 3.14, 8.63], [-7.74, 1.52, 8.78], [-5.56, -1.52, 8.78], [-3.32, 0.01, 8.64], [-6.62, -4.67, 10.59], [-6.67, 4.67, 10.59], [-4.42, -3.14, 10.68], [-7.74, -3.14, 12.54], [-5.53, -1.6, 12.56], [-7.76, 1.6, 12.56], [-6.65, 0.0, 14.42], [-6.65, 4.69, 14.45], [-6.64, -4.69, 14.45], [-8.87, 3.14, 14.48], [-7.72, 1.55, 16.34], [-5.57, -1.55, 16.34], [-7.74, -3.14, 16.36], [0.0, 0.0, 18.29], [-6.66, -4.69, 18.31], [-6.63, 4.69, 18.31], [-9.97, 0.0, 20.17], [-5.54, -1.55, 20.2], [-7.75, 1.55, 20.2], [-7.74, -3.14, 20.23], [-2.21, -1.53, 22.09], [-11.08, 1.53, 22.09], [-0.0, -0.0, 22.11], [-9.96, 0.02, 24.0], [-7.76, 1.57, 24.08], [-5.53, -1.57, 24.09], [-4.42, -3.13, 25.99], [-6.72, -4.57, 25.8], [-6.57, 4.57, 25.81], [-6.65, 0.0, 25.86], [-5.49, -1.43, 27.94], [-7.81, 1.43, 27.94], [-10.31, 0.19, 27.72], [-6.7, -3.14, 41.23], [-4.49, -1.57, 41.01], [-4.48, -3.14, 38.97], [-6.7, -1.56, 38.95], [-6.65, -3.14, 36.7], [-4.44, -1.57, 36.7], [-4.42, -3.13, 34.51], [-6.65, -1.58, 34.49], [-6.61, -3.16, 32.25], [-4.44, -1.59, 32.28], [-4.42, -3.13, 29.73], [-6.74, -1.69, 30.2], [-2.28, -0.0, 41.23], [-8.91, -4.7, 41.01], [-0.06, -0.0, 38.97], [-2.28, 1.57, 38.95], [-2.23, -0.0, 36.7], [-8.86, -4.7, 36.7], [-4.45, 6.27, 34.48], [-2.22, 1.57, 34.47], [-2.21, 0.0, 32.23], [-8.87, -4.71, 32.2], [-8.84, -6.27, 29.68], [-2.33, 1.54, 30.15], [-6.71, -0.0, 41.23], [-4.5, 1.57, 41.01], [-4.49, -0.0, 38.97], [-6.71, 1.57, 38.95], [-6.66, -0.0, 36.7], [-4.45, 1.57, 36.7], [-4.44, 0.0, 34.47], [-6.65, 1.58, 34.49], [-6.64, -0.0, 32.25], [-4.42, 1.64, 32.27], [-4.55, -0.02, 30.08], [-6.55, 1.69, 30.2], [-2.29, 3.13, 41.23], [-8.92, -1.57, 41.01], [-8.91, -3.14, 38.97], [-11.13, -1.56, 38.95], [-2.24, 3.14, 36.7], [-8.87, -1.57, 36.7], [-8.86, -3.17, 34.49], [-11.07, -1.57, 34.47], [-2.22, 3.13, 32.21], [-8.86, -1.63, 32.27], [-8.8, -3.21, 29.89], [-10.96, -1.54, 30.14], [-6.72, 3.13, 41.23], [-4.51, 4.7, 41.01], [-4.5, 3.14, 38.97], [-2.27, -1.56, 38.95], [-6.67, 3.14, 36.7], [-4.46, 4.7, 36.7], [-4.44, 3.16, 34.49], [-2.21, -1.56, 34.48], [-6.67, 3.17, 32.25], [-4.41, 4.71, 32.19], [-4.5, 3.21, 29.89], [-2.23, -1.51, 30.19], [-11.14, -0.0, 41.23], [-8.93, 1.57, 41.01], [-8.92, -0.0, 38.97], [-6.7, -4.7, 38.95], [-11.09, -0.0, 36.7], [-8.88, 1.57, 36.7], [-8.85, -0.0, 34.47], [-11.09, 1.56, 34.48], [-11.08, -0.0, 32.23], [-8.85, 1.59, 32.28], [-8.75, 0.02, 30.07], [-11.06, 1.51, 30.19]], "relaxed_positions_A": [[-11.07, -3.13, 7.15], [-8.99, -1.66, 6.77], [-4.3, 1.65, 6.78], [-7.75, -3.13, 8.63], [-1.09, 1.52, 8.78], [-12.2, -1.52, 8.78], [-9.97, 0.01, 8.64], [-4.42, 1.61, 10.59], [-8.87, -1.61, 10.59], [-2.23, 3.14, 10.68], [-5.55, 3.14, 12.54], [-3.33, 4.67, 12.56], [-9.96, -4.67, 12.56], [0.0, 0.0, 14.42], [-8.84, -1.58, 14.45], [-4.45, 1.58, 14.45], [-2.22, 3.14, 14.48], [-9.92, -4.72, 16.34], [-3.37, 4.72, 16.34], [-5.55, 3.14, 16.36], [-6.64, 0.0, 18.29], [-4.47, 1.58, 18.31], [-8.82, -1.58, 18.31], [-3.32, 0.0, 20.17], [-3.35, 4.72, 20.2], [-1.1, 1.55, 20.2], [-5.55, 3.14, 20.23], [-8.86, -1.53, 22.09], [-4.43, 1.53, 22.09], [-6.64, 0.0, 22.11], [-3.33, -0.03, 24.02], [-1.12, 1.55, 24.03], [-12.16, -1.55, 24.03], [-11.06, -3.14, 25.8], [-4.34, 1.48, 26.03], [-8.95, -1.48, 26.03], [-8.84, -6.27, 25.89], [-3.42, 4.56, 27.9], [-9.85, -4.56, 27.9], [-2.97, -0.16, 27.73], [-4.42, -3.13, 7.15], [-2.35, -1.66, 6.77], [-10.95, 1.65, 6.78], [-5.55, 3.14, 8.63], [-7.74, 1.52, 8.78], [-5.56, -1.52, 8.78], [-3.32, 0.01, 8.64], [-6.62, -4.67, 10.59], [-6.67, 4.67, 10.59], [-4.42, -3.14, 10.68], [-7.74, -3.14, 12.54], [-5.53, -1.6, 12.56], [-7.76, 1.6, 12.56], [-6.65, 0.0, 14.42], [-6.65, 4.69, 14.45], [-6.64, -4.69, 14.45], [-8.87, 3.14, 14.48], [-7.72, 1.55, 16.34], [-5.57, -1.55, 16.34], [-7.74, -3.14, 16.36], [0.0, 0.0, 18.29], [-6.66, -4.69, 18.31], [-6.63, 4.69, 18.31], [-9.97, 0.0, 20.17], [-5.54, -1.55, 20.2], [-7.75, 1.55, 20.2], [-7.74, -3.14, 20.23], [-2.21, -1.53, 22.09], [-11.08, 1.53, 22.09], [0.0, 0.0, 22.11], [-9.96, 0.03, 24.02], [-7.74, 1.55, 24.09], [-5.55, -1.54, 24.09], [-4.42, -3.14, 25.97], [-6.72, -4.58, 25.79], [-6.57, 4.58, 25.79], [-6.65, 0.0, 25.92], [-5.43, -1.5, 27.94], [-7.85, 1.5, 27.93], [-10.31, 0.16, 27.73], [-7.22, -3.16, 41.34], [-5.01, -1.6, 41.12], [-5.0, -3.16, 39.08], [-7.23, -1.59, 39.06], [-7.17, -3.16, 36.81], [-4.96, -1.59, 36.81], [-4.47, -3.14, 34.63], [-6.67, -1.59, 34.39], [-6.6, -3.16, 32.27], [-4.42, -1.58, 32.29], [-4.42, -3.14, 29.81], [-6.75, -1.64, 30.2], [-2.8, -0.03, 41.34], [-9.44, -4.73, 41.12], [-0.58, -0.03, 39.08], [-2.8, 1.54, 39.06], [-2.75, -0.03, 36.81], [-9.38, -4.73, 36.81], [-4.5, 6.27, 34.61], [-2.24, 1.56, 34.37], [-2.18, 0.0, 32.24], [-8.86, -4.69, 32.21], [-8.84, -6.28, 29.75], [-2.35, 1.55, 30.14], [-7.23, -0.03, 41.34], [-5.02, 1.54, 41.12], [-5.01, -0.03, 39.08], [-7.23, 1.54, 39.06], [-7.18, -0.03, 36.81], [-4.97, 1.54, 36.81], [-4.48, 0.01, 34.61], [-6.66, 1.57, 34.39], [-6.64, -0.0, 32.29], [-4.42, 1.6, 32.26], [-4.53, -0.03, 30.07], [-6.54, 1.63, 30.2], [-2.81, 3.11, 41.34], [-9.44, -1.6, 41.12], [-9.43, -3.16, 39.08], [-11.66, -1.59, 39.06], [-2.76, 3.11, 36.81], [-9.39, -1.59, 36.81], [-8.91, -3.15, 34.6], [-11.09, -1.58, 34.37], [-2.22, 3.13, 32.23], [-8.86, -1.6, 32.26], [-8.79, -3.2, 29.92], [-10.92, -1.55, 30.14], [-7.24, 3.11, 41.34], [-5.03, 4.68, 41.12], [-5.02, 3.11, 39.08], [-2.8, -1.59, 39.06], [-7.19, 3.11, 36.81], [-4.98, 4.68, 36.81], [-4.49, 3.15, 34.61], [-2.23, -1.56, 34.39], [-6.68, 3.15, 32.27], [-4.42, 4.69, 32.2], [-4.49, 3.2, 29.92], [-2.23, -1.52, 30.19], [-11.66, -0.03, 41.34], [-9.45, 1.54, 41.12], [-9.44, -0.03, 39.08], [-7.22, -4.73, 39.06], [-11.61, -0.03, 36.81], [-9.4, 1.54, 36.81], [-8.92, -0.01, 34.61], [-11.12, 1.55, 34.39], [-11.1, -0.01, 32.24], [-8.87, 1.56, 32.29], [-8.76, 0.03, 30.06], [-11.05, 1.52, 30.19]], "largest_force_eV_per_A": 0.057}, "notes_on_the_results": {"warnings": ["The Fermi level has reached r²SCAN's own conduction band, whose carriers hold it back, so the barriers are less sure. The edges are read just behind the relaxed atoms."]}, "run_times": ["structure search with the learned potential PET-MAD and D3 (152 atoms): 121 s on 16 vCPUs (Intel Xeon).", "r²SCAN+rVV10 potentials and edges of a bulk crystal in our DFT code (20 atoms): 9 s on 16 vCPUs (AMD EPYC).", "HSE06 band edges of a bulk crystal in our DFT code (20 atoms): 35 s on 60 vCPUs (AMD EPYC).", "r²SCAN+rVV10 relaxation of a slab in our DFT code, 3 runs (72 to 152 atoms): 63 to 800 s each on 16 vCPUs (AMD EPYC).", "r²SCAN+rVV10 single point of a slab in our DFT code (152 atoms): 246 s on 60 vCPUs (Intel Xeon).", "r²SCAN+rVV10 single point of a slab in our DFT code, 2 runs (72 to 80 atoms): 49 to 132 s each on 16 vCPUs (AMD EPYC, Intel Xeon)."]}